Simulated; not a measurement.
{"formula": "Ca3Cu2", "space_group": "Cmc2_1", "property": "plasma frequency and Fermi velocity", "method": {"name": "r²SCAN+rVV10", "program": "The DFT code and BoltzTraP2 26.3.1", "known_error": "In our tests on 28 metals, its plasma frequencies missed the measured ones by 13% in the median and were mostly too high, most of all in the magnets Fe and FeSn, at 1.7 and 2.6 times the measured."}, "notes": ["BoltzTraP2 interpolated the bands from 987 irreducible k-points. The sums over the Fermi surface are at 300 K, without spin–orbit coupling. The plasma frequency is Drude's, unscreened. All electrons are taken to have one mean free path λ, which isn't calculated. Correlations that make electrons heavier are left out."], "caution": "The crystal's structure or ground state is in some doubt; see the notes after the results.", "values": {"plasma_frequency_eV": 3.47, "rms_fermi_velocity_1e5_m_per_s": 4.46, "resistivity_times_mean_free_path_1e-16_ohm_m2": 19.7, "lowest_plasma_frequency_eV": 3.12, "highest_plasma_frequency_eV": 3.66, "resistivity_times_mean_free_path_along_best_axis_1e-16_ohm_m2": 17.5, "resistivity_times_mean_free_path_along_worst_axis_1e-16_ohm_m2": 23.5}, "structure": {"cell": {"a": 4.149, "b": 22.192, "c": 5.934}, "sites": [["Ca", "4a", 0, 0.056, -0.0023], ["Ca", "4a", 0, 0.2258, 0.2389], ["Ca", "4a", 0, 0.3958, 0], ["Cu", "4a", 0, 0.1733, 0.766], ["Cu", "4a", 0, 0.3466, 0.4726]], "relaxed_in": "r²SCAN+rVV10", "starting_structure": "a guess, made by putting other elements into another crystal's structure, and relaxing or resizing it with learned potentials"}, "ground_state": {"method": "r²SCAN+rVV10", "program": "dft", "energy_above_hull_meV_per_atom": 0, "magnetic_order": "none"}, "notes_on_the_results": {"notes": ["The plasma frequency is 3.66 eV along a, 3.61 along b and 3.12 along c, with a root mean square of 3.47. On their own k-mesh, these sums have 0.63 states per eV and atom at the Fermi level.", "The resistivity times λ is 17.5 × 10⁻¹⁶ Ω m² along a, 19.0 along b and 23.5 along c, with a harmonic mean of 19.7.", "The remaining notes are on the crystal's structure and ground state.", "Learned potentials relaxed some other structures of this formula and put them higher, and DFT didn't calculate them, so one may still be lower."]}, "run_times": {"this_property": ["r²SCAN+rVV10 single point with band energies, 7 runs (10 atoms, 160 k-points): from 16 s (bands at 68 k-points) to 68 s (bands at 987 k-points) on 16 vCPUs (AMD EPYC), summing to 3.9 min.", "BoltzTraP2, band interpolation and Boltzmann transport, 4 runs (10 atoms): from 5 s (7 bands, 68 irreducible k-points) to 11 s (8 bands, 987 irreducible k-points) on 4 vCPUs (AMD EPYC), summing to 28 s.", "Together these used 64 vCPU-minutes."]}}